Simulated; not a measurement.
{"what": "One Ar atom of 50 eV hits bare MgO(100), along the normal, as an ion from a plasma would", "aimed_at": "point 2 of an evenly scattered sequence", "series": "Other records change one of the energy, the projectile, the angle, the aim and the surface.", "method": "Born–Oppenheimer dynamics on r²SCAN forces from plane-wave PAW DFT in VASP, at a cutoff of 400 eV, with the PAW files Mg_pv, O_GW_new and Ar_GW, the Γ point, Gaussian smearing of 0.08 eV and no dipole correction. Our script moved the atoms by velocity Verlet, with a varying time step. The slab was relaxed in r²SCAN, to forces of 0.03 eV/Å, and starts at rest, with no thermal or zero-point motion. The Ar arrives as a neutral atom with 50 eV far from the surface, and stands for an ion that has been neutralised on its way in. The atoms at the slab's back are on weak springs, with friction and a mass of at least 16 daltons, so that they take up the shock as a deep solid would. Atoms over 4.7 Å to the side of the first contact have a weaker friction, which takes up what would have spread sideways, unless the projectile has touched them or they're off their sites. Spin-polarised states are tried as atoms come loose. They're also tried every 70 steps while a bond is broken. If a trial's state is lower, and the atom or group that gains the moment is loose, that gets the difference back as motion, having been pulled back by too high a state. Otherwise the difference is lost. Whatever comes clear of the slab is taken out of the cell, and its energy is corrected for the rest of its way by calculating it and the slab apart. The run ends 60 fs after the last atom had 1 eV or was on its way out, or at a limit of time or steps. It goes on for up to 510 fs after the hardest collision while a halogen, or a projectile heavier than He, is driven in and most of the energy is potential, since it may then rebound. If a bond has changed, an atom other than H is over 2 Å from its place, or the slab has gained or lost an atom, it's then relaxed with its back held, which is a sudden quench.", "surface": "The slab was cut from the bulk crystal, with 3 planes, of which the lowest is held. Its back is bare and relaxed. For this impact it was thickened by 6.2 Å of its crystal. The cell is Mg₉₆O₉₆, over 141 Å², and 10.5 Å thick. Here only 32 atoms count as its back, and the rest are free.", "known_errors": "This is one trajectory, and no yield or mean. The first collision changes smoothly with the aim and the energy, but what leaves and what damage stays can change wholly with a shift of a few tenths of an Å, as a real surface's vibrations would bring. The surface is undamaged, where one under a plasma is soon disordered. The electrons stay in their ground state, so an ion's neutralisation energy and any heating of the electrons are left out. Along the part of its path that lies no more than 1 Å outside the slab, Lindhard and Scharff's formula puts the projectile's loss to them at 1.7 eV (3% of its energy), which is only a rough guide for so slow an atom, and ignores the slab's gap, which should lessen it. The usual cells' sizes and frictions were tested with the learned potential NEP89 and a ZBL repulsion, on 780 impacts of Ar at 25 to 75 eV on 13 surfaces, against cells of about 800 to 1,500 atoms, which for the amorphous ones were wider but no deeper. The projectile's fate was the same in 97%, and the energy that it kept differed by a mean 0.4% of the impact's. Where either cell lost an atom off its top, both lost as many in about 70%. The counts of broken bonds differed by 28% of their mean. This sort of impact hasn't been checked against measurements.", "depths": "Depths count down from the host's top, which is the highest atom of its own elements in the slab at rest, outside any loose molecule, and are negative above that. Bonds are judged by distance.", "first_atoms_near_the_line_of_flight_in_r²SCAN": [{"atom": "O", "depth_Å": 0.0, "off_the_line_by_Å": 0.62, "bonded_to": "5 Mg", "its_shortest_bond_Å": 2.08, "Bader_charge_e": -1.73}, {"atom": "Mg", "depth_Å": 0.04, "off_the_line_by_Å": 1.48, "bonded_to": "5 O", "its_shortest_bond_Å": 2.06, "Bader_charge_e": 1.73}, {"atom": "Mg", "depth_Å": 2.1, "off_the_line_by_Å": 0.62, "bonded_to": "6 O", "its_shortest_bond_Å": 2.09, "Bader_charge_e": 1.73}, {"atom": "O", "depth_Å": 2.11, "off_the_line_by_Å": 1.47, "bonded_to": "6 Mg", "its_shortest_bond_Å": 2.06, "Bader_charge_e": -1.73}], "outcome_in_r²SCAN": "The Ar is reflected, and keeps 1.47 eV (2.9% of its energy). Knocked off the top: Mg. Once relaxed, atoms of the slab that have moved by over 1 Å: 2 O (the deepest began 2.1 Å beneath the host's top), of which 2 took a like atom's place. The furthest move is 2.96 Å. Bonds between its remaining atoms that are broken: 8 Mg–O. New ones: 6 Mg–O and 1 O–O (1.43 to 2.09 Å).", "the_trajectory_in_r²SCAN": {"fs": 351, "steps": 154, "the_projectile's_greatest_depth_Å": 1.23, "its_closest_approaches_Å": {"Mg": 1.66, "O": 1.45}, "what_came_clear": [{"what": "Ar", "through": "the top", "clear_after_fs": 273, "kinetic_energy_far_away_eV": 1.47, "degrees_from_the_normal": 13, "turned_by_degrees": 167, "cost_of_the_rest_of_its_way_when_taken_out_eV": 0.02}, {"what": "Mg", "through": "the top", "clear_after_fs": 291, "from_depths_Å": [0.0], "kinetic_energy_far_away_eV": 1.74, "degrees_from_the_normal": 74, "cost_of_the_rest_of_its_way_when_taken_out_eV": 0.04}], "greatest_kinetic_energy_of_one_of_the_slab's_atoms_eV": {"Mg": {"in_the_trajectory": 6.51, "from_a_head-on_collision_of_two_free_atoms": 47.04}, "O": {"in_the_trajectory": 13.0, "from_a_head-on_collision_of_two_free_atoms": 40.84}}, "where_the_energy_is_at_the_end_eV": {"the_motion_of_all_that_left": 3.21, "the_motion_of_all_that_stayed": 8.68, "potential_energy": 22.11, "taken_up_by_friction": 16.97, "lost_by_the_total's_error": -0.98}, "some_steps": {"columns": ["fs", "the projectile's depth, Å", "its kinetic energy, eV", "its nearest atom, Å", "the slab's kinetic energy, eV", "the potential energy, eV"], "rows": [[0.8, -3.77, 50.04, "O 3.82", 0.0, -0.03], [5.0, -3.12, 50.02, "O 3.18", 0.0, -0.01], [9.2, -2.47, 49.61, "O 2.55", 0.0, 0.41], [13.4, -1.82, 46.56, "O 1.95", 0.11, 3.35], [18.0, -1.18, 34.14, "O 1.51", 2.88, 13.05], [20.1, -0.93, 26.71, "O 1.45", 6.8, 16.57], [24.6, -0.49, 14.36, "O 1.64", 16.58, 19.12], [33.9, 0.15, 7.74, "Mg 2.11", 20.18, 22.19], [88.4, 0.87, 1.96, "Mg 2.43", 14.8, 32.02], [148.2, -0.72, 2.13, "Mg 2.40", 15.03, 27.15], [192.1, -1.97, 1.55, "Mg 2.95", 13.89, 26.66], [264.1, -3.88, 1.49, "O 4.28", 11.54, 25.23], [306.1, null, null, null, 9.25, 23.6], [348.1, null, null, null, 8.64, 22.29]]}}, "the_hardest_collision": {"about": "The step with the greatest force on the projectile, before anything had left. Its potential energy counts from the slab at rest and the projectile far away, and is a single point in each method on r²SCAN's structures.", "fs": 20.1, "depth_Å": -0.93, "nearest_atom": "O", "distance_Å": 1.45, "r²SCAN_force_eV_per_Å": 31.2, "the_projectile's_kinetic_energy_eV": 26.71, "potential_energy_eV": {"r²SCAN": 16.57, "r²SCAN+rVV10": 16.38, "PBEsol": 15.7, "RPBE": 17.12}, "the_methods'_spread": "1.42 eV, which is 3% of the impact's energy"}, "afterwards": {"about": "The slab was relaxed in r²SCAN to forces of 0.06 eV/Å, which can leave a few tenths of an eV of strain. The lasting energy is that of this slab, and of each atom or group that was taken out, relaxed and at rest, over the untouched slab's and the free projectile's. The other methods' are single points on r²SCAN's structures.", "lasting_energy_eV (negative is downhill)": {"r²SCAN": 13.44, "r²SCAN+rVV10": 13.74, "PBEsol": 12.73, "RPBE": 11.1}, "methods_on_its_sign": "they agree", "starting_places_with_no_like_atom_within_1_Å": "1 Mg and 1 O", "the_furthest_moves_of_over_1_Å": ["O from 0.42 -0.46 0.00 to 1.94 -1.91 -2.08", "O from 1.90 -1.95 -2.11 to 3.95 -3.31 -3.55"]}, "starting_structure": {"about": "36 atoms at and beneath the first contact, relaxed in r²SCAN. All places are in Cartesian Å, with x and y from the aim, and z from the host's top. The line of flight crosses x = y = 0 at z = 2.00.", "cell": [[11.866, 0.0, 0.0], [0.0, 11.866, 0.0], [0.0, 0.0, 24.5]], "r²SCAN_gap_on_these_k-points_eV": 4.3, "atoms": ["O 0.42 -0.46 0.00", "O 0.42 2.51 0.00", "O -2.54 -0.46 0.00", "O 3.39 -0.46 0.00", "O 0.42 -3.43 0.00", "O -2.54 2.51 0.00", "O 3.39 2.51 0.00", "O -2.54 -3.43 0.00", "O 3.39 -3.43 0.00", "Mg -1.07 1.02 -0.04", "Mg 1.89 1.01 -0.04", "Mg -1.07 -1.95 -0.04", "Mg 1.89 -1.95 -0.04", "Mg -1.07 3.98 -0.04", "Mg -4.04 1.02 -0.04", "Mg 1.89 3.98 -0.04", "Mg -4.04 -1.95 -0.04", "Mg 0.41 -0.47 -2.10", "Mg 0.41 2.50 -2.10", "Mg -2.55 -0.47 -2.10", "Mg 3.38 -0.47 -2.10", "Mg 0.41 -3.43 -2.10", "Mg -2.55 2.50 -2.10", "Mg 3.38 2.50 -2.10", "Mg -2.55 -3.43 -2.10", "O -1.07 1.02 -2.11", "O 1.90 1.02 -2.11", "O -1.07 -1.95 -2.11", "O 1.90 -1.95 -2.11", "O -1.07 3.99 -2.11", "O -4.03 1.02 -2.11", "O 1.90 3.99 -2.11", "O 0.42 -0.46 -4.19", "Mg -1.07 1.02 -4.20", "Mg 1.90 1.02 -4.20", "Mg -1.07 -1.95 -4.20"]}, "run_times": ["r²SCAN relaxation in VASP (192 atoms): 1,976 s on 32 vCPUs (AMD EPYC).", "single points of a free atom or molecule in VASP, in several spin states (r²SCAN), 2 runs (1 atoms): 32 to 34 s each on 16 vCPUs (AMD EPYC).", "a leg of a r²SCAN trajectory in VASP, 5 runs (193 atoms): 6,110 to 7,716 s each on 32 vCPUs (AMD EPYC, Intel Xeon).", "r²SCAN relaxation in VASP, after an impact (191 atoms): 6,264 s on 32 vCPUs (AMD EPYC).", "single points in VASP (r²SCAN, r²SCAN+rVV10, PBEsol, RPBE), 3 runs (191 to 193 atoms): 501 to 692 s each on 32 vCPUs (AMD EPYC, Intel Xeon).", "single points of a free atom or molecule in VASP, in several spin states (r²SCAN, r²SCAN+rVV10, PBEsol, RPBE), 2 runs (1 atoms): 49 to 54 s each on 16 vCPUs (AMD EPYC).", "r²SCAN single point in VASP, with Bader's charges by critic2 (192 atoms): 339 s on 32 vCPUs (AMD EPYC)."]}